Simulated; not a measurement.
{"formula": "HgP2", "space_group": "P4_32_12", "property": "elastic stiffness", "method": {"name": "r²SCAN, from the stresses under strains of about 1% with the atoms relaxed, at 0 K", "program": "dft", "known_error": "In our tests of r²SCAN on semiconductors and insulators without moments, the bulk modulus was typically 6% from the measured one (167 crystals), and the shear modulus 4%, mostly too high (57)."}, "notes": ["The constants are the independent ones, in Voigt's notation, with x along a and y in the plane of a and b.", "The first three moduli are a polycrystal's, as Hill's means of Reuss's and Voigt's bounds, and they give the sound speeds and the Debye temperature. The hydrostatic bulk modulus is a single crystal's, in the limit of zero pressure. The minimum conductivity is Cahill's estimate of what vibrations alone would carry in the same solid fully disordered, at high temperature, and isn't the crystal's.", "An elastically stable crystal can still have unstable vibrations.", "The values leave out spin–orbit coupling.", "The remaining notes are on the crystal's structure and ground state.", "The gap in r²SCAN is typically 20 to 30% too narrow, by our tests."], "values": {"bulk_modulus_GPa": 64.2, "shear_modulus_GPa": 33.1, "young_modulus_GPa": 84.7, "poisson_ratio": 0.28, "elastically_stable": true, "elastic_constants_GPa": {"C11": 92.9, "C12": 46.1, "C13": 47.8, "C33": 111, "C44": 37.1, "C66": 43.6}, "density_g_per_cm3": 6.31, "hydrostatic_bulk_modulus_GPa": 64.0, "bulk_modulus_bounds_GPa": [64.0, 64.5], "shear_modulus_bounds_GPa": [32.3, 33.9], "universal_anisotropy_index": 0.26, "bulk_over_shear_modulus": 1.94, "young_moduli_along_x_y_z_GPa": [63.3, 63.3, 78.1], "linear_compressibilities_along_x_y_z_per_TPa": [5.82, 5.82, 4.0], "longitudinal_sound_speed_km_per_s": 4.14, "transverse_sound_speed_km_per_s": 2.29, "mean_sound_speed_km_per_s": 2.55, "debye_temperature_K": 267, "minimum_lattice_thermal_conductivity_W_per_m_K": 0.6}, "structure": {"cell": {"a": 5.291, "c": 19.747}, "sites": [["Hg", "8b", 0.1294, 0.3486, 0.2047], ["P", "8b", 0.0181, 0.0192, 0.6257], ["P", "8b", 0.1892, 0.708, 0.4343]], "relaxed_in": "r²SCAN", "starting_structure": "a guess, made by putting other elements into another crystal's structure, and relaxing or resizing it with learned potentials"}, "ground_state": {"method": "r²SCAN", "program": "dft", "energy_above_hull_meV_per_atom": 0, "magnetic_order": "none"}, "run_times": {"this_property": ["r²SCAN relaxation in a fixed cell for the elastic constants, 5 runs (24 atoms, 32 k-points): from 19 s to 84 s (both of those: 5 steps) on 16 vCPUs, summing to 3.3 min."]}}